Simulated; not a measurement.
{"film": "amorphous In–W oxide (In:W = 14:1)", "defect": "one H in an oxygen vacancy", "series": "Single H atoms in oxygen vacancies in amorphous In–W oxide (In:W = 14:1), from site to site", "method": "Plane-wave PAW DFT in our DFT code, at the one k-point (¼, ¼, ¼) and at the film's own fixed lattice. r²SCAN found the structures, with the middle of a smooth cutoff at 330 eV in the searches and then at 540 eV. HSE06, DD-PBE0 and HISS are single points at those structures, at 510 eV. DD-PBE0 has 1/ε∞ = 0.24 of exact exchange, by the film's calculated ε∞, and HISS is a double range-separated hybrid. An even number of electrons was relaxed without spin, and then tested for a lower magnetic state in r²SCAN, but in the hybrids' single points only at saddles with a narrow gap, and where W has about a fifth or more of r²SCAN's highest filled level. \"HSE06, relaxed\" is no single point, but has each structure converged again in HSE06. At each charge DFT relaxed starting structures about the site, and for a full shell that stayed there a learned potential proposed more. The lowest form at the site was taken, which needn't be the lowest in the cell. Where hops were searched, it then settled, step by step, into any lower minimum that it reaches with its electrons kept, either over less than 0.2 eV or, if that minimum is no hop away, by a way no higher than its lowest hop. Values are for the settled form unless they say otherwise. No search was made for single electrons on one or two W ions, which r²SCAN may not hold. Only forms with the H on metal were searched, and a hydroxyl beside trapped electrons may lie lower, as one did by 1.1 eV in r²SCAN in a cell of amorphous SnO₂. Further electrons count as the defect's if a metal within 4.2 Å of the H has a good share of them, so their trap may be a new bond beside it. Some starts at −1 moved metals, an O or the H by 1 to 3 Å to make room for one, and how fast such a form arises is unknown. The learned potential followed up only the first round of those starts, and only where that gave a new or lower form. A hop moves an O or H by over 1.5 Å to another site, or changes what an H is bonded to. It keeps any trapped electrons at every minimum and saddle on its way, and in r²SCAN has a barrier back of at least 0.15 eV. Its barrier is r²SCAN's highest saddle over the start, with no zero-point energy or correction for images. Where it has several, those within 0.1 eV of that one were tested too, and some lower ones, as where its prefactor is large. Its rate adds the waiting time over any of them that lengthens the wait by a quarter or more in some method. An untested one may still be the slowest. A rate is along that one way, and counts no time in any minimum but the start. A hop's end may fall further. A single hop may be undone, so these aren't the activation energies of diffusion. Climbing-image nudged elastic bands (NEBs) ran towards the likeliest neighbouring minima. A saddle was sought at each hump, and any that converged was relaxed down both sides, until saddles, or NEBs with no hump, joined the two ends, or a few rounds had run. The lowest hops found are given, with each sort of end in turn. Rates are from harmonic transition-state theory with quantum modes and no thermal expansion, times Skodje and Truhlar's tunnelling factor for a parabolic barrier. A prefactor is one saddle's rate divided by exp(−barrier/kT), so it includes the zero-point energy, which the barrier leaves out. Every method's rate has r²SCAN's prefactor, in which any other mode within 15 cm⁻¹ of zero counts as 15. The modes are the whole cell's, at the lower cutoff. Structures and charges are r²SCAN's. A metal counts as bonded to O and to H within 2.65 and 2.45 Å for In and 2.55 and 2.25 Å for W. A bond to O is broken or made if it passes that by 0.15 Å on both sides. Coordinates are in Å from the O, the vacant site, the H or the middle of two H.", "film's_making": "The film is modelled by 6 cubic and periodic cells of 156 atoms, with no surface and no hydrogen of their own. They're fully oxidised (In at +3, W at +6), so no cation dopes them, and they have no carriers. A learned potential cooled each from a melt, at 30 K/ps from 1,900 to 700 K, at no pressure. Its cations began mixed at random, and cells so small can't show whether they would separate. 1 more of this film's cells was dropped for beginning to crystallise. r²SCAN relaxed the cells to zero pressure, though a cube keeps a shear stress, mostly of 1 to 2 GPa, and aged them: it put a vacancy (neutral, and +2) or a proton at each O, or a hydride beside each metal atom, relaxed, undid that and relaxed again, and kept forms that were over 0.04 eV lower with no O–O or metal–metal bond. A wider search can still find lower ones. A sputtered or ALD film isn't made so, and its structure may differ.", "known_errors": "A random sample of defects was repeated, across some tens of amorphous oxides of In or Sn with various other cations. At the same structures, 55 r²SCAN barriers differed in VASP by 0.04 eV (root mean square; 5% of their mean). Against the RPA at the same structures, 227 barriers differed by 14% of their mean in r²SCAN, 8% in HSE06, 7% in DD-PBE0 and 18% in HISS (root mean squares). On average r²SCAN's were 7% lower, and HISS's 7% higher. The following tests are of the same methods in amorphous In–Ga–Zn oxides, and not in this film. At 34 sites r²SCAN's search was repeated with twice the effort and another seed. Of their 50 lowest barriers, 37 stayed within 0.05 eV. The rest moved by a median of 24%, and three several-fold, mostly as the defect began in another form. At the full cutoff and with opposite finite differences, 12 hops' r²SCAN prefactors moved by 0.08 of a decade (root mean square; 20%), but the harmonic approximation itself wasn't tested. Converged again in cells eight times as large, in r²SCAN at the lower cutoff, 61 barriers moved by 0.10 eV (root mean square; 12% of their mean), and most where the defect rearranges the film widely. Nine more had saddles whose filled level lay over r²SCAN's conduction edge or within 0.3 eV of it, and at least four of those ionised. Even with their electrons kept at the defect, the nine fell by 25% on average (17% in HSE06 at those structures), and two by over 75%.", "lab_check": "Nothing that this method gives for defects in this film has been checked against measurements. Against six measured amorphous oxides with Sn or Mg, HSE06's gaps were on average 31% too narrow, and HISS's and DD-PBE0's 12 and 15% off (root mean squares). What follows is of the same method in oxides of In, Ga and Zn alone. We found no measured barrier or rate that is known to be this defect's, so these values are unchecked. Models of films' anneals and transistors' drift that were built on like calculations have missed their tests against measurements.", "cell": {"atoms": "In56 W4 O96", "side_Å": 12.72, "film's_density_g/cm³": 7.04}, "site": "cell 2, site 102 (In4), an O that was chosen at random, apart from its cell's others", "charges": [{"charge": "+1", "start": {"vacant_O_site_in_the_perfect_film": {"its_metals_(and_how_many_O_each_has)": "In at 2.12 Å (6 O), In at 2.12 Å (5 O), In at 2.15 Å (7 O), In at 2.34 Å (6 O)", "Bader_charge_e": -1.27, "electron's_potential_energy_over_the_mean_at_O_eV": 0.06}, "hydrogen_is": "H on metal", "hydrogen": [{"nearest_O_Å": 2.54, "its_metals": "In at 1.98 Å (6 O), In at 2.08 Å (4 O), In at 2.15 Å (6 O)", "Bader_charge_e": -0.5}]}, "search": "36 relaxations at neighbouring places, 11 NEBs and 14 saddles", "ionising": "It can give electrons to the conduction band, as it becomes a hydroxyl. In r²SCAN the lowest such way found has its top 1.17 eV over the start. That is only an upper bound, and has no rate, since the band lies well over its true edge at this k-point. That way is lower than any hop that was found at this charge, so in r²SCAN it would probably ionise first.", "hops": [{"hop": "from H on metal to a hydroxyl", "saddles_on_the_way": 1, "H_moves_Å": [3.22], "film's_change": {"furthest_move": "In by 0.66 Å", "move_over_0.5_Å": "1 In and 1 O", "bonds_broken": "3 In–O", "bonds_made": "2 In–O"}, "saddle": {"its_unstable_mode_moves_most": "H", "hydrogen": [{"nearest_O_Å": 1.392, "next_O_Å": 2.6, "between_those_O_Å": 2.94, "nearest_O's_metals": "In at 2.08 Å (4 O), In at 2.13 Å (5 O), In at 2.24 Å (6 O)", "its_metals": "In at 1.85 Å (5 O), In at 2.11 Å (4 O)", "Bader_charge_e": -0.05}], "atoms_within_3.5_Å_of_the_moving_H_xyz": "H 0.00 0.00 0.00; O -1.15 -0.20 0.76; In 0.61 0.84 -1.53; In -0.50 -2.05 0.06; O 1.45 -0.28 2.14; In -0.75 1.37 2.15; O -1.52 1.64 -1.50; O -0.44 -0.61 -2.81; O 2.70 1.44 -0.28; O 0.14 2.95 1.04; O 0.99 -2.84 1.24", "imaginary_wavenumber_cm⁻¹": 1241}, "end": {"hydrogen_is": "a hydroxyl", "hydrogen": [{"nearest_O_Å": 0.988, "next_O_Å": 1.65, "between_those_O_Å": 2.63, "nearest_O's_metals": "In at 2.19 Å (5 O), In at 2.27 Å (6 O), In at 2.33 Å (4 O)", "Bader_charge_e": 0.6}], "trapped_electrons": {"of_the_highest_filled_level": "In with 4 O has 20% (and gains 0.62 e), In with 5 O has 12% (and gains 0.38 e)", "closest_of_those_metals": "In–In at 2.86 Å, against 3.26 in the perfect film"}}, "end_over_the_start_eV": {"r²SCAN": -0.22, "HSE06": -0.36, "DD-PBE0": -0.35, "HISS": -0.2, "HSE06, relaxed": -0.35}, "barrier_eV": {"r²SCAN": 1.41, "HSE06": 1.4, "DD-PBE0": 1.42, "HISS": 1.54, "HSE06, relaxed": 1.42}, "barrier's_range_across_methods": {"eV": 0.14, "percent_of_their_mean": 10}, "zero-point_change_eV": -0.04, "rates": {"100 °C": {"prefactor_THz": 35.0, "log10_of_the_rate_per_second": {"r²SCAN": -5.6, "HSE06": -5.4, "DD-PBE0": -5.6, "HISS": -7.3, "HSE06, relaxed": -5.6}, "range_in_decades": 1.9, "H's_rate_over_D's": 3.4}, "250 °C": {"prefactor_THz": 14.0, "log10_of_the_rate_per_second": {"r²SCAN": -0.5, "HSE06": -0.3, "DD-PBE0": -0.5, "HISS": -1.7, "HSE06, relaxed": -0.5}, "range_in_decades": 1.4, "H's_rate_over_D's": 2.0}, "400 °C": {"prefactor_THz": 10.0, "log10_of_the_rate_per_second": {"r²SCAN": 2.4, "HSE06": 2.5, "DD-PBE0": 2.4, "HISS": 1.4, "HSE06, relaxed": 2.4}, "range_in_decades": 1.1, "H's_rate_over_D's": 1.7}}}, {"hop": "H moves among the metals", "saddles_on_the_way": 1, "H_moves_Å": [3.57], "film's_change": {"furthest_move": "O by 1.14 Å", "move_over_0.5_Å": "2 O and 1 In", "bonds_broken": "1 In–O", "bonds_made": "2 In–O"}, "saddle": {"its_unstable_mode_moves_most": "H", "hydrogen": [{"nearest_O_Å": 2.083, "its_metals": "In at 1.78 Å (4 O), In at 2.38 Å (6 O)", "Bader_charge_e": -0.34}], "atoms_within_3.5_Å_of_the_moving_H_xyz": "H 0.00 0.00 0.00; In 0.47 -0.90 1.46; O 0.91 0.66 -1.75; O 0.81 1.20 1.87; In 1.42 1.92 0.00; O -0.23 -2.37 0.05; In 1.08 -1.65 -1.71; O -2.63 -0.31 0.55; O -0.64 2.66 -0.15; In -2.31 1.47 -0.47; O 2.49 -2.15 -0.16; In -2.37 -2.31 -0.24", "imaginary_wavenumber_cm⁻¹": 231}, "end": {"hydrogen_is": "H on metal", "hydrogen": [{"nearest_O_Å": 2.368, "its_metals": "In at 1.86 Å (5 O), In at 2.01 Å (4 O), In at 2.29 Å (5 O)", "Bader_charge_e": -0.45}]}, "end_over_the_start_eV": {"r²SCAN": 0.37, "HSE06": 0.41, "DD-PBE0": 0.4, "HISS": 0.48, "HSE06, relaxed": 0.43}, "barrier_eV": {"r²SCAN": 1.68, "HSE06": 1.6, "DD-PBE0": 1.61, "HISS": 1.65, "HSE06, relaxed": 1.64}, "barrier's_range_across_methods": {"eV": 0.08, "percent_of_their_mean": 5}, "zero-point_change_eV": 0.01, "rates": {"100 °C": {"prefactor_THz": 0.82, "log10_of_the_rate_per_second": {"r²SCAN": -10.8, "HSE06": -9.7, "DD-PBE0": -9.8, "HISS": -10.4, "HSE06, relaxed": -10.2}, "range_in_decades": 1.0, "H's_rate_over_D's": 1.2}, "250 °C": {"prefactor_THz": 0.92, "log10_of_the_rate_per_second": {"r²SCAN": -4.2, "HSE06": -3.5, "DD-PBE0": -3.5, "HISS": -4.0, "HSE06, relaxed": -3.8}, "range_in_decades": 0.7, "H's_rate_over_D's": 1.2}, "400 °C": {"prefactor_THz": 0.97, "log10_of_the_rate_per_second": {"r²SCAN": -0.6, "HSE06": 0.0, "DD-PBE0": 0.0, "HISS": -0.4, "HSE06, relaxed": -0.3}, "range_in_decades": 0.6, "H's_rate_over_D's": 1.2}}}]}], "note_on_the_runs": "A run of rough relaxations has up to four, with the time of all and the steps of the longest.", "run_times": ["rough r²SCAN relaxations of a search, in our DFT code, 9 runs (156 atoms): 556 to 2,707 s each on 4 vCPUs (AMD EPYC, Intel Xeon).", "rough r²SCAN bands, with their saddles and descents, in our DFT code, 11 runs (156 atoms): 140 to 3,409 s each on 4 vCPUs (AMD EPYC, Intel Xeon).", "r²SCAN saddle search and single point, in our DFT code, 3 runs (156 atoms): 331 to 1,954 s each on 8 vCPUs (AMD EPYC, Intel Xeon).", "single points in HSE06, DD-PBE0, HISS, with the search for lower states, in our DFT code, 4 runs (156 atoms): 44 to 111 s each on one H100.", "HSE06 saddle search and single point, in our DFT code, 2 runs (156 atoms): 32 s each on one H100.", "r²SCAN relaxation and single point, in our DFT code, 2 runs (156 atoms): 249 to 1,406 s each on 8 vCPUs (AMD EPYC, Intel Xeon).", "HSE06 relaxation and single point, in our DFT code, 2 runs (156 atoms): 25 to 26 s each on one H100.", "the whole cell's rough r²SCAN force constants, by finite differences, in our DFT code (156 atoms): 3,505 s on 16 vCPUs (AMD EPYC).", "the whole cell's rough r²SCAN force constants, by finite differences, in our DFT code, 2 runs (156 atoms): 164 to 166 s each on one H100."]}